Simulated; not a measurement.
{"series": "Ordered monolayers: R–COOH → RCOO* + H*; bare tetragonal SrTiO₃(001), TiO₂-ended; 3.30 molecules per nm²", "what_changes": "the tail", "about": "These values are gathered from the members' own records, and the series may have further members that aren't given here. A pair of members is compared in the methods that have both. The methods disagree on it if two put it in opposite orders, each by more than any stated margin, and it's otherwise too close to tell if one is within that margin. Signs are counted likewise. A percentage is null where the mean size is within the margin. Agreement between methods doesn't show that they're right.", "quantities": [{"quantity": "the energy of the equation, per molecule, in eV", "methods_and_checks": ["Plane-wave PAW DFT in VASP 6.6.1, at 0 K with no vibrations. rev-vdW-DF2 relaxed the structures, and r²SCAN+rVV10, optB88-vdW and BEEF-vdW are single points on those. These calculations missed our marks against measured monolayers, as their changes of work function are off by 69 to 87%, mostly too negative, and their energies are unchecked. A second, harder search of 55 random layers found a packing over 0.1 eV lower for 3 of them, by up to 0.3 eV (16%). It moved their changes of work function, which depend strongly on the packing, by about 0.14 eV (12%) on average, and by up to 1.6 eV."], "members": [{"member": "R = butyl", "rev-vdW-DF2": -2.52, "r²SCAN+rVV10": -2.78, "optB88-vdW": -2.79, "BEEF-vdW": -2.13}, {"member": "R = phenyl", "rev-vdW-DF2": -2.45, "r²SCAN+rVV10": -2.74, "optB88-vdW": -2.69, "BEEF-vdW": -2.12}, {"member": "R = octyl", "rev-vdW-DF2": -2.74, "r²SCAN+rVV10": -2.99, "optB88-vdW": -3.13, "BEEF-vdW": -2.39}, {"member": "R = 1H,1H,2H,2H-perfluorodecyl", "rev-vdW-DF2": -2.76, "r²SCAN+rVV10": -3.15, "optB88-vdW": -3.33, "BEEF-vdW": -2.66}, {"member": "R = dodecyl", "rev-vdW-DF2": -3.1, "r²SCAN+rVV10": -3.35, "optB88-vdW": -3.62, "BEEF-vdW": -2.67}, {"member": "R = octadecyl", "rev-vdW-DF2": -3.64, "r²SCAN+rVV10": -3.89, "optB88-vdW": -4.37, "BEEF-vdW": -3.1}], "agreement": {"margin": 0.1, "all methods": {"on_each_member's_sign": {"agree": 6, "disagree": 0}, "on_each_pair's_order": {"agree": 12, "disagree": 0, "too_close_to_tell": 3}}, "r²SCAN+rVV10 against rev-vdW-DF2": {"on_each_member's_sign": {"agree": 6, "disagree": 0}, "on_each_pair's_order": {"agree": 13, "disagree": 0, "too_close_to_tell": 2}, "mean_difference": -0.282, "mean_absolute_difference_as_percent_of_the_mean_size": 9.8, "mean_absolute_difference_in_changes_between_members_as_percent_of_their_mean_size": 10.8}, "optB88-vdW against rev-vdW-DF2": {"on_each_member's_sign": {"agree": 6, "disagree": 0}, "on_each_pair's_order": {"agree": 13, "disagree": 0, "too_close_to_tell": 2}, "mean_difference": -0.453, "mean_absolute_difference_as_percent_of_the_mean_size": 15.8, "mean_absolute_difference_in_changes_between_members_as_percent_of_their_mean_size": 45.1}, "BEEF-vdW against rev-vdW-DF2": {"on_each_member's_sign": {"agree": 6, "disagree": 0}, "on_each_pair's_order": {"agree": 12, "disagree": 0, "too_close_to_tell": 3}, "mean_difference": 0.357, "mean_absolute_difference_as_percent_of_the_mean_size": 12.4, "mean_absolute_difference_in_changes_between_members_as_percent_of_their_mean_size": 32.9}}}, {"quantity": "the change of work function, in eV", "methods_and_checks": ["Plane-wave PAW DFT in VASP 6.6.1, at 0 K with no vibrations. rev-vdW-DF2 relaxed the structures, and r²SCAN+rVV10, optB88-vdW and BEEF-vdW are single points on those. These calculations missed our marks against measured monolayers, as their changes of work function are off by 69 to 87%, mostly too negative, and their energies are unchecked. A second, harder search of 55 random layers found a packing over 0.1 eV lower for 3 of them, by up to 0.3 eV (16%). It moved their changes of work function, which depend strongly on the packing, by about 0.14 eV (12%) on average, and by up to 1.6 eV."], "members": [{"member": "R = butyl", "rev-vdW-DF2": -0.79, "r²SCAN+rVV10": -0.73, "optB88-vdW": -0.78, "BEEF-vdW": -0.72}, {"member": "R = phenyl", "rev-vdW-DF2": -1.16, "r²SCAN+rVV10": -1.11, "optB88-vdW": -1.16, "BEEF-vdW": -1.09}, {"member": "R = octyl", "rev-vdW-DF2": -0.96, "r²SCAN+rVV10": -0.92, "optB88-vdW": -0.95, "BEEF-vdW": -0.9}, {"member": "R = 1H,1H,2H,2H-perfluorodecyl", "rev-vdW-DF2": 0.86, "r²SCAN+rVV10": 0.94, "optB88-vdW": 0.88, "BEEF-vdW": 0.95}, {"member": "R = dodecyl", "rev-vdW-DF2": -0.95, "r²SCAN+rVV10": -0.9, "optB88-vdW": -0.94, "BEEF-vdW": -0.89}, {"member": "R = octadecyl", "rev-vdW-DF2": -0.95, "r²SCAN+rVV10": -0.9, "optB88-vdW": -0.94, "BEEF-vdW": -0.89}], "agreement": {"margin": 0.3, "all methods": {"on_each_member's_sign": {"agree": 6, "disagree": 0}, "on_each_pair's_order": {"agree": 6, "disagree": 0, "too_close_to_tell": 9}}, "r²SCAN+rVV10 against rev-vdW-DF2": {"on_each_member's_sign": {"agree": 6, "disagree": 0}, "on_each_pair's_order": {"agree": 6, "disagree": 0, "too_close_to_tell": 9}, "mean_difference": 0.055, "mean_absolute_difference_as_percent_of_the_mean_size": 5.8, "mean_absolute_difference_in_changes_between_members_as_percent_of_their_mean_size": 2.2}, "optB88-vdW against rev-vdW-DF2": {"on_each_member's_sign": {"agree": 6, "disagree": 0}, "on_each_pair's_order": {"agree": 6, "disagree": 0, "too_close_to_tell": 9}, "mean_difference": 0.01, "mean_absolute_difference_as_percent_of_the_mean_size": 1.1, "mean_absolute_difference_in_changes_between_members_as_percent_of_their_mean_size": 0.9}, "BEEF-vdW against rev-vdW-DF2": {"on_each_member's_sign": {"agree": 6, "disagree": 0}, "on_each_pair's_order": {"agree": 6, "disagree": 0, "too_close_to_tell": 9}, "mean_difference": 0.0683, "mean_absolute_difference_as_percent_of_the_mean_size": 7.2, "mean_absolute_difference_in_changes_between_members_as_percent_of_their_mean_size": 1.8}}}]}